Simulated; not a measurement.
{"film": "amorphous InGaZnO₄", "defect": "two H in an oxygen vacancy", "series": "Pairs of H in oxygen vacancies in amorphous InGaZnO₄, from site to site", "method": "Plane-wave PAW DFT in our DFT code, at the one k-point (¼, ¼, ¼) and at the film's own fixed lattice. r²SCAN found the structures, with the middle of a smooth cutoff at 330 eV in the searches and then at 540 eV. HSE06, DD-PBE0 and HISS are single points at those structures, at 510 eV. DD-PBE0 has 1/ε∞ = 0.276 of exact exchange, by the film's calculated ε∞, and HISS is a double range-separated hybrid. An even number of electrons was relaxed without spin, and then tested for a lower magnetic state in r²SCAN, but in the hybrids only at saddles with a narrow gap. \"HSE06, relaxed\" is no single point, but has each structure converged again in HSE06. At each charge DFT relaxed starting structures about the site, and for a full shell that stayed there a learned potential proposed more. The lowest form at the site was taken, which needn't be the lowest in the cell. Where hops were searched, it then settled, step by step, into any lower minimum that it reaches with its electrons kept, either over less than 0.2 eV or, if that minimum is no hop away, by a way no higher than its lowest hop. Values are for the settled form unless they say otherwise. At charge 0 only forms with both H on metals were searched, and others may lie lower. At +2, which was searched less widely, the pair is H₂, or one H on metal with a hydroxyl near it. A hop moves an O or H by over 1.5 Å to another site, or changes what an H is bonded to. It keeps any trapped electrons at every minimum and saddle on its way, and in r²SCAN has a barrier back of at least 0.15 eV. Its barrier is r²SCAN's highest saddle over the start, with no zero-point energy or correction for images. Where it has several, those within 0.1 eV of that one were tested too, and some lower ones, as where its prefactor is large. Its rate adds the waiting time over any of them that lengthens the wait by a quarter or more in some method. An untested one may still be the slowest. A rate is along that one way, and counts no time in any minimum but the start. A hop's end may fall further. A single hop may be undone, so these aren't the activation energies of diffusion. Climbing-image nudged elastic bands (NEBs) ran towards the likeliest neighbouring minima. A saddle was sought at each hump, and any that converged was relaxed down both sides, until saddles, or NEBs with no hump, joined the two ends, or a few rounds had run. The lowest hops found are given, with each sort of end in turn. Rates are from harmonic transition-state theory with quantum modes and no thermal expansion, times Skodje and Truhlar's tunnelling factor for a parabolic barrier. A prefactor is one saddle's rate divided by exp(−barrier/kT), so it includes the zero-point energy, which the barrier leaves out. Every method's rate has r²SCAN's prefactor, in which any other mode within 15 cm⁻¹ of zero counts as 15. The modes are the whole cell's, at the lower cutoff. Structures and charges are r²SCAN's. In, Ga and Zn count as bonded to O within 2.65, 2.35 and 2.5 Å, and to H within 2.45, 2.2 and 2.25. A bond to O is broken or made if it passes that by 0.15 Å on both sides. Coordinates are in Å from the O, the vacant site, the H or the middle of two H.", "film's_making": "The film is modelled by 8 cubic, periodic and stoichiometric cells of 168 atoms, with no surface and no hydrogen of their own. A learned potential cooled each from a melt, at 10 K/ps from 1,900 to 700 K, at no pressure. r²SCAN relaxed the cells to zero pressure, though a cube keeps a shear stress of about 1 GPa, and aged them: it put a vacancy (neutral, and +2) or a proton at each O, or a hydride beside each metal atom, relaxed, undid that and relaxed again, and kept any form that was over 0.04 eV lower with no O–O or metal–metal bond. A wider search can still find lower ones. A sputtered or ALD film isn't made so, and its structure may differ.", "known_errors": "At 34 sites r²SCAN's search was repeated with twice the effort and another seed. Of their 50 lowest barriers, 37 stayed within 0.05 eV. The rest moved by a median of 24%, and three several-fold, mostly as the defect began in another form. At the full cutoff and with opposite finite differences, 12 hops' r²SCAN prefactors moved by 0.08 of a decade (root mean square; 20%), but the harmonic approximation itself wasn't tested. Converged again in cells eight times as large, in r²SCAN at the lower cutoff, 61 barriers moved by 0.10 eV (root mean square; 12% of their mean), and most where the defect rearranges the film widely. Nine more had saddles whose filled level lay over r²SCAN's conduction edge or within 0.3 eV of it, and at least four of those ionised. Even with their electrons kept at the defect, the nine fell by 25% on average (17% in HSE06 at those structures), and two by over 75%. At the same structures, 31 r²SCAN barriers differed in VASP by 0.05 eV (root mean square; 6%). Against the RPA at the same structures, 36 barriers of defects with H were on average 12% lower in r²SCAN, and 7 to 8% in HSE06 and DD-PBE0, while HISS's scattered by 12%. For 24 of bare vacancies, the root mean square difference was 5% in HSE06 and DD-PBE0, 10% in r²SCAN and 14% in HISS.", "lab_check": "We found no measured barrier or rate that is known to be this defect's, so these values are unchecked. Models of films' anneals and transistors' drift that were built on like calculations have missed their tests against measurements.", "cell": {"atoms": "In24 Ga24 Zn24 O96", "side_Å": 12.85, "film's_density_g/cm³": 5.84}, "site": "cell 7, site 140 (In2Ga), an O that was chosen at random, apart from its cell's others", "charges": [{"charge": "0", "start": {"vacant_O_site_in_the_perfect_film": {"its_metals_(and_how_many_O_each_has)": "Ga at 1.82 Å (4 O), In at 2.10 Å (4 O), In at 2.11 Å (6 O)", "Bader_charge_e": -1.29, "electron's_potential_energy_over_the_mean_at_O_eV": 0.31}, "hydrogen_is": "two H on metals", "hydrogen": [{"nearest_O_Å": 2.556, "its_metals": "In at 1.69 Å (4 O)", "other_H_Å": 2.242, "Bader_charge_e": -0.3}, {"nearest_O_Å": 2.596, "its_metals": "Ga at 1.54 Å (3 O)", "other_H_Å": 2.242, "Bader_charge_e": -0.38}]}, "search": "91 relaxations at neighbouring places, 17 NEBs and 24 saddles", "ionising": "It can give electrons to the conduction band, as it becomes one H on metal and a hydroxyl. In r²SCAN the lowest such way found has its top 0.90 eV over the start. That is only an upper bound, and has no rate, since the band lies well over its true edge at this k-point.", "hops": "None with a converged saddle and its electrons trapped all the way was found within about 3.5 eV, which doesn't show that there is none."}], "note_on_the_runs": "A run of rough relaxations has up to four, with the time of all and the steps of the longest.", "run_times": ["rough r²SCAN relaxations of a search, in our DFT code, 24 runs (169 atoms): 275 to 874 s each on 8 vCPUs (AMD EPYC).", "rough r²SCAN bands, with their saddles and descents, in our DFT code, 17 runs (169 atoms): 379 to 2,660 s each on 8 vCPUs (AMD EPYC).", "r²SCAN saddle search and single point, in our DFT code (169 atoms): 239 s on 8 vCPUs (AMD EPYC)."]}